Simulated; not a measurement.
{"film": "amorphous In–Zn oxide (In:Zn = 1:3)", "defect": "one added O", "method": "Plane-wave PAW DFT in our DFT code, at the one k-point (¼, ¼, ¼) and at the film's own fixed lattice. r²SCAN found the structures, with the middle of a smooth cutoff at 330 eV in the searches and then at 540 eV. HSE06, DD-PBE0 and HISS are single points at those structures, at 510 eV. DD-PBE0 has 1/ε∞ = 0.252 of exact exchange, by the film's calculated ε∞, and HISS is a double range-separated hybrid. An even number of electrons was relaxed without spin, and then tested for a lower magnetic state in r²SCAN, but in the hybrids only at a peroxide's saddles with a narrow gap. \"HSE06, relaxed\" is no single point, but has each structure converged again in HSE06. At each charge DFT relaxed starting structures about the site. Where a first round of those gave a form of the wanted sort, with an even number of electrons, a learned potential proposed more. The lowest form of that sort was taken, which needn't be the lowest in the cell. Where hops were searched, it then settled, step by step, into any lower minimum that it reaches with its charge kept, either over less than 0.2 eV or, if that minimum is no hop away, by a way no higher than its lowest hop. The film wasn't annealed about it. At −2 the added O is an oxide ion like the rest, and is taken to be the one that is left over when all O are matched to the perfect film's sites by the least movement. At 0 two O are bonded, as a peroxide. The first starts lay within about 3.5 Å of the chosen O, and were followed wherever they relaxed to. The charge −1, which has one hole within 4.2 Å of the added O, was searched from their forms. A single hole counts as trapped if two atoms have at least 0.45 of its spin in r²SCAN, by Hirshfeld's moments. r²SCAN tends to spread a hole, and to distort the film too little about it. It may find none where a hybrid would, and the hybrids' single points may bind one too weakly. That, or a missed form, would make the correlation energy U too low. So a hole was also relaxed in HSE06 directly, with the metals pushed back from one O near the defect, and the spin set there. It began from r²SCAN's lowest minimum, or from the form with no hole, and r²SCAN's starts may include its result. In \"HSE06, relaxed\", levels and comparisons between sites take the lower of the two forms, unless that hole went over 4.2 Å away. Where it's over 0.1 eV the lower, those comparisons leave out the other methods' values that involve this charge, as a film's means always do. They leave out those values in every method where HSE06's hole didn't stay at the defect, and r²SCAN's lies over 0.2 eV above one that spread or went elsewhere. A hop moves the defect by over 1.5 Å, or changes which anions are bonded to each other. It keeps its charge all the way, and in r²SCAN has a barrier back of at least 0.15 eV. Ways on which the charge leaves for a band weren't aimed at, and don't count. An oxide ion often moves by pushing on the next, so any O within 3 Å of it may make that move. But where the spare's own place moves no more than 1.5 Å, it's called a rearrangement, and isn't ranked among the ion's hops. A peroxide's paths were searched without spin, so a lower one on which its two holes part would be missed. A hop's barrier is r²SCAN's highest saddle over the start, with no zero-point energy or correction for images. Where it has several, those within 0.1 eV of that one were tested too, and some lower ones, as where its prefactor is large. So was every saddle at which a peroxide's bond is over 1.6 Å long, or shared with a third O, as the hybrids raise those. Its rate adds the waiting time over any of them that lengthens the wait by a quarter or more in some method. An untested one may still be the slowest. A rate is along that one way, and counts no time in any minimum but the start. A hop's end may fall further. A single hop may be undone, so these aren't the activation energies of diffusion. Rates are from harmonic transition-state theory with quantum modes and no thermal expansion, times Skodje and Truhlar's tunnelling factor for a parabolic barrier. A prefactor is one saddle's rate divided by exp(−barrier/kT), so it includes the zero-point energy, which the barrier leaves out. Every method's rate has r²SCAN's prefactor, in which any other mode within 15 cm⁻¹ of zero counts as 15. A hop is a site's lowest of its sort in r²SCAN, even where the defect would sooner ionise. A site has no value where none of that sort was converged, and may have none where its search suggests a lower one, so those that have one needn't be typical. Nor has it one in a method in which the hop is shallow, with a filled level at its start or a counted saddle over the conduction edge or within 0.3 eV of it. Of a site's hops that end with the same sort of bonds among anions, only the lowest counts, and none does where a lower way was left unjoined. Two sites that lead to one form and hop count once. Each quantity is over the sites that have it in all the methods shown, if there are at least four, and a method that lacks over a fifth of its sites isn't shown. Any groups are by the metals about the defect's anion at the start.", "film's_making": "The film is modelled by 7 cubic, periodic and stoichiometric cells of 153 atoms, with no surface and no hydrogen of their own. A learned potential cooled each from a melt, at 30 K/ps from 1,900 to 700 K, at no pressure. Most compositions were cooled more slowly, but those like this one then tend to crystallise. 3 more of this film's cells were dropped for beginning to crystallise. r²SCAN relaxed the cells to zero pressure, though a cube keeps a shear stress of about 1 GPa, and aged them: it put a vacancy (neutral, and +2) or a proton at each O, or a hydride beside each metal atom, relaxed, undid that and relaxed again, and kept any form that was over 0.04 eV lower with no O–O or metal–metal bond. A wider search can still find lower ones. A sputtered or ALD film isn't made so, and its structure may differ.", "known_errors": {"hops": "At 14 sites of seven such defects in two compositions, r²SCAN's search was repeated with about twice the starts and paths. Two, of F and Cl in an O's place, found lower starts and hadn't ended. Of the others' 14 lowest barriers, eight stayed within 0.05 eV, and six fell, by 3 to 23%, so a lower hop is often missed. Converged again in cells four times as large, in r²SCAN at the lower cutoff, 13 barriers moved by 0.06 eV (root mean square; 4% of their mean), and one of them by about 20%. Another, which moves 26 atoms, didn't converge there. At the same structures, 94 r²SCAN barriers, none of them O₂'s, differed in VASP by 0.05 eV (root mean square; 4% of their mean), and the oxide ion's by 9%. Against the RPA at the same structures, 131 barriers of F, Cl, N₂ and the oxide ion differed by 8% in r²SCAN, 4% in HSE06, 5% in DD-PBE0 and 14% in HISS (root mean squares, over their mean of 1.3 eV). But 31 of a peroxide were on average 5% under the RPA's in r²SCAN, and 28% over it in HSE06, 33% in DD-PBE0 and 55% in HISS. These defects' prefactors weren't tested, and nor was the harmonic approximation."}, "lab_check": {"hops": "We know of no measured barrier or rate that is surely this defect's, so these values are unchecked."}, "density_g/cm³": 6.03, "sites": "14 in 7 cells, each an O that was chosen at random, apart from its cell's others", "sites_at_which_a_hop_was_found,_by_charge": {"−2": 14, "0": 14}, "the barrier of the lowest hop found at charge −2 (the spare oxide ion moves on), in eV": {"sites": 13, "mean": {"HSE06": 0.69, "DD-PBE0": 0.69, "HISS": 0.71, "HSE06, relaxed": 0.69}, "standard_deviation": {"HSE06": 0.29, "DD-PBE0": 0.3, "HISS": 0.38, "HSE06, relaxed": 0.3}, "least": {"HSE06": 0.36, "DD-PBE0": 0.36, "HISS": 0.25, "HSE06, relaxed": 0.35}, "most": {"HSE06": 1.38, "DD-PBE0": 1.4, "HISS": 1.55, "HSE06, relaxed": 1.39}, "HSE06's_mean_by_the_metals": {"In2Zn2": "0.81 at 4 sites", "Zn4": "0.62 at 4 sites"}, "note": "At 7 of them, in some method and with electrons at the conduction edge, the defect may sooner change its charge."}, "log10 of the rate per second of the lowest hop found at charge −2 (the spare oxide ion moves on), at 100 °C": {"sites": 13, "mean": {"HSE06": 3.5, "DD-PBE0": 3.5, "HISS": 3.2, "HSE06, relaxed": 3.6}, "standard_deviation": {"HSE06": 3.4, "DD-PBE0": 3.5, "HISS": 4.5, "HSE06, relaxed": 3.4}}, "log10 of the rate per second of the lowest hop found at charge −2 (the spare oxide ion moves on), at 250 °C": {"sites": 13, "mean": {"HSE06": 6.2, "DD-PBE0": 6.2, "HISS": 6.0, "HSE06, relaxed": 6.2}, "standard_deviation": {"HSE06": 2.4, "DD-PBE0": 2.4, "HISS": 3.1, "HSE06, relaxed": 2.4}}, "log10 of the rate per second of the lowest hop found at charge −2 (the spare oxide ion moves on), at 400 °C": {"sites": 13, "mean": {"HSE06": 7.7, "DD-PBE0": 7.7, "HISS": 7.5, "HSE06, relaxed": 7.7}, "standard_deviation": {"HSE06": 1.8, "DD-PBE0": 1.8, "HISS": 2.4, "HSE06, relaxed": 1.8}}, "the barrier of the lowest hop found at charge 0 (the O–O bond passes to another pair of O), in eV": {"sites": 13, "mean": {"r²SCAN": 1.02, "HSE06": 1.46, "DD-PBE0": 1.49, "HISS": 1.81, "HSE06, relaxed": 1.45}, "standard_deviation": {"r²SCAN": 0.26, "HSE06": 0.25, "DD-PBE0": 0.24, "HISS": 0.26, "HSE06, relaxed": 0.24}, "least": {"r²SCAN": 0.37, "HSE06": 0.82, "DD-PBE0": 0.84, "HISS": 1.17, "HSE06, relaxed": 0.84}, "most": {"r²SCAN": 1.32, "HSE06": 1.76, "DD-PBE0": 1.78, "HISS": 2.14, "HSE06, relaxed": 1.76}, "note": "At 13 of them, in some method and with electrons at the conduction edge, the defect may sooner change its charge."}, "log10 of the rate per second of the lowest hop found at charge 0 (the O–O bond passes to another pair of O), at 100 °C": {"sites": 13, "mean": {"r²SCAN": -0.2, "HSE06": -6.2, "DD-PBE0": -6.5, "HISS": -10.9, "HSE06, relaxed": -6.0}, "standard_deviation": {"r²SCAN": 3.2, "HSE06": 3.0, "DD-PBE0": 3.0, "HISS": 3.2, "HSE06, relaxed": 2.9}}, "log10 of the rate per second of the lowest hop found at charge 0 (the O–O bond passes to another pair of O), at 250 °C": {"sites": 13, "mean": {"r²SCAN": 3.6, "HSE06": -0.7, "DD-PBE0": -0.9, "HISS": -4.0, "HSE06, relaxed": -0.5}, "standard_deviation": {"r²SCAN": 2.2, "HSE06": 2.1, "DD-PBE0": 2.1, "HISS": 2.2, "HSE06, relaxed": 2.0}}, "log10 of the rate per second of the lowest hop found at charge 0 (the O–O bond passes to another pair of O), at 400 °C": {"sites": 13, "mean": {"r²SCAN": 5.8, "HSE06": 2.4, "DD-PBE0": 2.3, "HISS": -0.2, "HSE06, relaxed": 2.6}, "standard_deviation": {"r²SCAN": 1.7, "HSE06": 1.6, "DD-PBE0": 1.5, "HISS": 1.6, "HSE06, relaxed": 1.5}}}